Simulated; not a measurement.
{"formula": "Ta5GaP2", "space_group": "I4/mcm", "property": "plasma frequency and Fermi velocity", "method": {"name": "r²SCAN", "program": "The DFT code and BoltzTraP2 26.3.1", "known_error": "In our tests on 28 metals, its plasma frequencies missed the measured ones by 13% in the median and were mostly too high, most of all in the magnets Fe and FeSn, at 1.7 and 2.6 times the measured."}, "notes": ["BoltzTraP2 interpolated the bands from 520 irreducible k-points. The sums over the Fermi surface are at 300 K, without spin–orbit coupling. The plasma frequency is Drude's, unscreened. All electrons are taken to have one mean free path λ, which isn't calculated. Correlations that make electrons heavier are left out."], "structure": {"cell": {"a": 6.584, "c": 11.579}, "sites": [["Ta", "4c", 0, 0, 0], ["Ta", "16l", 0.1562, 0.6562, 0.1455], ["Ga", "4a", 0, 0, 0.25], ["P", "8h", 0.36, 0.86, 0]], "relaxed_in": "r²SCAN", "starting_structure": "a guess, made by putting other elements into another crystal's structure, and relaxing or resizing it with learned potentials"}, "values": {"plasma_frequency_eV": 4.28, "rms_fermi_velocity_1e5_m_per_s": 5.18, "resistivity_times_mean_free_path_1e-16_ohm_m2": 14.6, "lowest_plasma_frequency_eV": 4.24, "highest_plasma_frequency_eV": 4.35, "resistivity_times_mean_free_path_along_best_axis_1e-16_ohm_m2": 14.0, "resistivity_times_mean_free_path_along_worst_axis_1e-16_ohm_m2": 14.9}, "ground_state": {"method": "r²SCAN", "program": "dft", "energy_above_hull_meV_per_atom": 13, "magnetic_order": "none"}, "notes_on_the_results": {"notes": ["The plasma frequency is 4.24 eV in the ab plane and 4.35 along c, with a root mean square of 4.28. On their own k-mesh, these sums have 0.41 states per eV and atom at the Fermi level.", "The resistivity times λ is 14.9 × 10⁻¹⁶ Ω m² in the ab plane and 14.0 along c, with a harmonic mean of 14.6."]}, "run_times": {"this_property": ["r²SCAN single point with band energies, 7 runs (16 atoms, 200 k-points): from 5 s (bands at 38 k-points) to 35 s (bands at 320 k-points) on 16 vCPUs (AMD EPYC), summing to 2.8 min.", "BoltzTraP2, band interpolation and Boltzmann transport, 4 runs (16 atoms): from 5 s (6 bands, 38 irreducible k-points) to 6 s (8 bands, 84 irreducible k-points) on 4 vCPUs (AMD EPYC), summing to 21 s.", "Together these used 46 vCPU-minutes."]}}